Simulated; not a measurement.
{"formula": "Ga2SbSe4", "space_group": "P4/nnc", "property": "orbital make-up of the electronic states", "method": {"name": "r²SCAN+rVV10, with Löwdin's projections of the states", "program": "our DFT code", "known_error": "In our tests on 61 crystals, our DFT code and VASP agreed within 0.05 eV on a centre and 1 point on a share nine times in ten, but another choice of orbitals often changes a share by 10 to 60% of itself, and typically moves a centre by 0.1 eV, or by 0.3 for an early metal's d and 0.7 for a metal's p."}, "notes": ["Our DFT code projects the states on free atoms' orbitals, made orthogonal by Löwdin's method, and our own script averages over energy, so counts and shares are approximate.", "A shell's centre is the mean energy of the middle 80% of its filled states, over all its element's atoms, and its marks are the means around their 10% and 90% points. Its count includes its share of the bonds, so a formally empty shell has one too.", "Energies are from the valence-band top, and states are counted down to −17 eV. A shell may have gaps between its marks, so its centre is a mean and needn't be a level. Weight in a distant band can pull a mark far out, and the centre too.", "The shares of the highest filled and the lowest empty state are means over any states that are degenerate with them. Those within 0.3 eV can differ, since a flatter band nearby can outweigh that state.", "The rest of the states lies in shells that aren't named, such as most elements' outer s, or in no orbital, as between the atoms.", "These states are calculated without spin–orbit coupling, which would split Sb 5p and Se 4p.", "The remaining notes are on the crystal's structure and ground state.", "The gap in r²SCAN+rVV10 is typically 20 to 30% too narrow, by our tests."], "structure": {"origin_choice": 2, "cell": {"a": 7.666, "c": 12.523}, "sites": [["Ga", "4c", 0.25, 0.75, 0.75], ["Ga", "4d", 0.25, 0.75, 0], ["Sb", "4e", 0.25, 0.25, 0.128], ["Se", "16k", 0.0746, 0.585, 0.126]], "relaxed_in": "r²SCAN+rVV10", "starting_structure": "a guess, made by putting other elements into another crystal's structure, and relaxing or resizing it with learned potentials"}, "values": {"filled_shells": {"Ga 4s": {"electrons_per_atom": 1.0, "centre_eV": -7.0, "lower_mark_eV": -13.7, "upper_mark_eV": -3.9}, "Ga 4p": {"electrons_per_atom": 1.7, "centre_eV": null, "lower_mark_eV": null, "upper_mark_eV": -1.6}, "Sb 5s": {"electrons_per_atom": 1.9, "centre_eV": -7.95, "lower_mark_eV": -10.5, "upper_mark_eV": -1.1}, "Sb 5p": {"electrons_per_atom": 2.6, "centre_eV": -2.82, "lower_mark_eV": null, "upper_mark_eV": -0.8}, "Se 4p": {"electrons_per_atom": 4.4, "centre_eV": -2.47, "lower_mark_eV": -5.6, "upper_mark_eV": -0.7}}, "shares_within_0.3_eV_of_the_valence_band_top_percent": {"Se 4p": 73, "Sb 5s": 11, "Sb 5p": 11, "Ga 4p": 2, "the rest": 2}, "shares_within_0.3_eV_of_the_conduction_band_bottom_percent": {"Sb 5p": 50, "Se 4p": 18, "Ga 4s": 13, "Ga 4p": 8, "Sb 5s": 3, "the rest": 9}, "shares_of_the_highest_filled_state_percent": {"Se 4p": 62, "Sb 5p": 20, "Sb 5s": 13, "Ga 4p": 2, "the rest": 3}, "shares_of_the_lowest_empty_state_percent": {"Ga 4s": 40, "Se 4p": 37, "Sb 5p": 10, "Ga 4p": 1, "the rest": 11}}, "ground_state": {"method": "r²SCAN+rVV10", "program": "our DFT code", "energy_above_hull_meV_per_atom": 0, "magnetic_order": "none"}, "notes_on_the_results": {"notes": ["Part of Ga 4p lies far down, among the s bands, which pull its lower mark down to −13.1 eV, and can pull its centre too, which comes out at −5.94 eV, so neither is given as a value.", "Part of Sb 5p lies far down, among the s bands, which pull its lower mark down to −7.8 eV, so that isn't given as a value."]}, "run_times": {"this_property": ["Our DFT code, r²SCAN+rVV10 single point with density of states (28 atoms, 48 k-points, 320-point k-mesh for the density of states): 93 s on 16 vCPUs (AMD EPYC)."]}}